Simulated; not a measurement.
{"material": "I4mm Pb₂ZrTiO₆(110) [perovskite (100)] on P2₁/c As₂Se₃(010)", "family": "junctions of semiconductors and insulators", "design": {"substrate": "As2Se3", "film": "Pb2ZrTiO6", "fit": 1}, "method": "One abrupt interface between two stoichiometric slabs in vacuum, at 0 K, with the film strained to the substrate. Indices are on the axes of each space group's standard setting. Each crystal was relaxed beforehand in r²SCAN+rVV10 in VASP. The learned potential PET-MAD ranked its faces and endings, and with D3 chose the arrangement, and but for magnetic metals and some other magnets set the film's thinning and inner displacements and each slab's far face, which DFT holds as they are. r²SCAN+rVV10 in our DFT code (PAW, 480 eV, dipole correction) relaxed up to 6 Å on each side of the interface, and the same atoms of each slab alone, for up to three pairs of endings. The values are those of the pair with the highest work of separation less the cost of its two cuts, which is the potential's less what the bare slabs gain in DFT. Band edges are those of the unstrained bulk crystals in HSE06, plus any spin–orbit shift, lined up by the atoms' potentials in each slab's middle, and followed to the interface along any field there. The spin–orbit shifts of Pb₂ZrTiO₆ are HSE06's own, on that build. They're how far the whole zone's edges move, against the mean potential, when the coupling is turned on. The spin–orbit shifts of As₂Se₃ are from r²SCAN in VASP.", "check_against_measurements": {"summary": "The valence offsets were compared with published measurements on 103 pairs, whatever face was measured, and the conduction offsets on 40, many of them derived from measured gaps. They were 0.91 and 0.93 eV off (root mean square). Half of the valence offsets were within 0.38 eV, but 19 missed by over 1 eV, and the worst by 3.9 eV. Sorted afterwards, those with a face that is said to be made neutral by a partly filled plane, or with a warning of a field, did no better than predicting no change, and those with a gap of over 6 eV were about 1.2 eV off. The work and the dipole are unchecked. About a fifth of the library was added after this comparison: most of its magnets, ordered alloys and semimetals, every crystal of over 24 atoms, and those with Pr, Nd or a noble gas.", "properties": {"valence offset": {"bar": "missed, with a mean error in a change of 0.92 eV, against a bar of 0.35 and 1.76 for predicting no change", "least_change_taken_as_resolved": "0.95 eV"}, "conduction offset": {"bar": "missed, with a mean error in a change of 0.70 eV, against a bar of 0.35 and 1.42 for predicting no change", "least_change_taken_as_resolved": "0.95 eV"}}}, "known_limit": "Our DFT code often warns that a k-mesh, which is shifted off Γ, lacks the crystal's symmetry. For 107 bulk crystals with that warning, the HSE06 gaps were within 0.1 eV of VASP's. Its effect on the slabs is untested.", "warnings": ["Pb₂ZrTiO₆ is a small ordered cell, which stands for a crystal whose mixed atoms are usually disordered. Its gap and band edges may differ from a random one's by a few tenths of an eV.", "Nothing tests how far the two crystals would react in time, or whether this interface could be grown. Other faces, endings or oxygen contents can give very different values."], "caution": "Some of these results are doubtful; see the notes after them.", "substrate": {"formula": "As2Se3", "space_group": "P2_1/c", "lattice_lengths_A": [4.306, 9.982, 12.828], "face": "(010)", "cells_in_the_ending": 1, "outer_planes_before_relaxing": "Se₂, As₂Se at 1.0 Å, As₂Se at 2.2 Å, Se₂ at 3.0 Å", "on_the_relaxed_bare_face": "each element's outermost atom lies at a depth of 0.0 Å for Se and 0.8 Å for As", "hse06_gap_eV": 1.95, "r2scan_rvv10_gap_without_spin_orbit_coupling_eV": 1.47, "spin_orbit_coupling_included": true, "bare_ionisation_energy_eV": 5.66, "bare_electron_affinity_eV": 3.71}, "film": {"formula": "Pb2ZrTiO6", "space_group": "I4mm", "lattice_lengths_A": [5.683, 5.683, 8.287], "face": "(110)", "cells_in_the_ending": 1, "outer_planes_before_relaxing": "ZrTiO₄, Pb₂O₂ at 2.0 Å", "on_the_relaxed_bare_face": "each element's outermost atom lies at a depth of 0.0 Å for O, 0.2 Å for Zr, 0.3 Å for Ti and 1.6 Å for Pb", "note": "The lattice lengths are the unstrained crystal's, and the bare levels the strained film's.", "hse06_gap_eV": 3.11, "r2scan_rvv10_gap_without_spin_orbit_coupling_eV": 2.58, "spin_orbit_coupling_included": true, "bare_ionisation_energy_eV": 5.94, "bare_electron_affinity_eV": 2.83}, "fit": "3 cells of Pb₂ZrTiO₆(110) on 2 of As₂Se₃(010), with [001] along [100], in 104.4 Å² and 250 atoms; the film is strained by +4.0% and +0.5% in the plane and −1.3% along its normal", "values": {"valence_offset_eV": 0.06, "conduction_offset_eV": 1.22, "work_of_separation_J_per_m2": 0.45, "shortest_distance_across_A": 2.83, "interface_dipole_eV": 0.34, "alignment": "between types I and II, as the two valence edges are nearly level"}, "standard_errors": {}, "definitions": {"valence_offset_eV": "The film's valence edge less the substrate's.", "conduction_offset_eV": "The film's conduction edge less the substrate's.", "work_of_separation_J_per_m2": "The energy to part the interface into two relaxed slabs, with the film still strained.", "shortest_distance_across_A": "The shortest distance between an atom of the substrate and one of the film.", "interface_dipole_eV": "How far joining raises the film's levels against the substrate's, from where a common vacuum level puts them."}, "search": ["the learned potential PET-MAD, with D3's dispersion, relaxed 32 placings of 2 pairs of endings, and has a work of separation of 0.48 J/m² for this one", "As₂Se₃ ends, before relaxing and in one cell of its face, in Se₂, As₂Se at 1.0 Å, As₂Se at 2.2 Å, Se₂ at 3.0 Å", "Pb₂ZrTiO₆ ends, before relaxing and in one cell of its face, in ZrTiO₄, Pb₂O₂ at 2.0 Å", "Pb₂ZrTiO₆'s indices are on its ordered cell's axes, and its (110) is the (100) face of its parent perovskite"], "other_endings": ["in the same DFT with Pb₂ZrTiO₆ ending in Pb₂O₂, ZrTiO₄ at 2.1 Å, which ranks 0.09 J/m² behind: valence offset −0.35 eV, conduction offset +0.82 eV, dipole −0.23 eV and work of separation 0.38 J/m², with a bare ionisation energy of 5.78 eV for Pb₂ZrTiO₆ and O–Se nearest across (its joined cell's furthest atom, of O, moved 0.34 Å)"], "bonding": "shortest distance across 2.83 Å (Ti–Se, the film's atom first); contacts within 1.17 times their covalent radii and 0.7 Å of both atoms' shortest: Ti–Se 1.9 per nm² at 2.83–2.88 Å, Zr–Se 2.9 per nm² at 2.88–3.15 Å", "structure": {"cell_A": [[-8.613, 0.0, 0.0], [-4.197, -12.122, 0.0], [0.0, 0.0, 57.6]], "symbols": "Se Se As As Se Se As As Se Se Se Se As As Se Se As As Se Se Se Se As As Se Se As As Se Se Se Se As As Se Se As As Se Se Se Se As As Se Se As As Se Se Se Se As As Se Se As As Se Se Se Se As As Se Se As As Se Se Se Se As As Se Se As As Se Se Se Se As As Se Se As As Se Se Se Se As As Se Se As As Se Se O Pb Pb O Zr Ti O O O O O Pb Pb O Zr Ti O O O O O Pb Pb O Zr Ti O O O O O Pb Pb O Zr Ti O O O O O Pb Pb O Zr Ti O O O O O Pb Pb O Zr Ti O O O O O Pb Pb O Zr Ti O O O O O Pb Pb O Zr Ti O O O O O Pb Pb O Zr Ti O O O O O Pb Pb O Zr Ti O O O O O Pb Pb O Zr Ti O O O O O Pb Pb O Zr Ti O O O O O Pb Pb O Zr Ti O O O O O Pb Pb O Zr Ti O O O O O Pb Pb O Zr Ti O O O O", "substrate_atoms": 100, "positions_from_the_learned_potential_A": [[-6.19, -1.75, 7.08], [-6.12, -7.16, 7.24], [-4.65, -0.07, 7.93], [-4.56, -8.83, 8.08], [-8.17, -4.48, 8.13], [-5.97, -10.55, 9.07], [-6.76, -2.78, 9.17], [-6.76, -6.1, 9.29], [-8.33, -1.12, 9.99], [-8.29, -7.8, 10.17], [-4.38, -4.2, 12.07], [-4.33, -10.94, 12.35], [-5.89, -5.93, 12.92], [-5.9, -9.26, 13.13], [-6.7, -1.47, 13.18], [-4.49, -7.53, 14.14], [-8.1, -3.2, 14.19], [-7.99, -11.99, 14.41], [-6.53, -4.88, 14.97], [-6.48, -10.26, 15.25], [-6.33, -1.86, 17.06], [-6.28, -7.25, 17.34], [-4.82, -0.13, 17.91], [-4.71, -8.92, 18.13], [-8.32, -4.59, 18.17], [-6.11, -10.65, 19.13], [-6.91, -2.86, 19.18], [-6.92, -6.2, 19.4], [-8.48, -1.18, 19.96], [-8.43, -7.92, 20.24], [-4.38, -4.2, 22.05], [-4.33, -10.94, 22.34], [-5.89, -5.93, 22.9], [-5.9, -9.26, 23.12], [-6.7, -1.47, 23.16], [-4.49, -7.53, 24.12], [-8.1, -3.2, 24.17], [-7.99, -11.99, 24.39], [-6.53, -4.88, 24.95], [-6.48, -10.26, 25.24], [-6.12, -2.4, 27.52], [-6.07, -7.03, 27.6], [-4.66, -0.46, 27.82], [-4.58, -8.94, 27.85], [-8.16, -4.74, 29.6], [-5.92, -10.8, 28.82], [-6.6, -2.85, 29.86], [-6.57, -6.6, 29.92], [-8.05, -0.91, 29.99], [-7.97, -8.58, 30.02], [-1.88, -1.75, 7.08], [-10.43, -7.16, 7.24], [-0.34, -0.07, 7.93], [-8.87, -8.83, 8.08], [-3.87, -4.48, 8.13], [-10.28, -10.55, 9.07], [-2.45, -2.78, 9.17], [-2.45, -6.1, 9.29], [-4.03, -1.12, 9.99], [-3.98, -7.8, 10.17], [-8.69, -4.2, 12.07], [-8.63, -10.94, 12.35], [-10.19, -5.93, 12.92], [-10.2, -9.26, 13.13], [-2.39, -1.47, 13.18], [-8.8, -7.53, 14.14], [-3.8, -3.2, 14.19], [-12.29, -11.99, 14.41], [-2.23, -4.88, 14.97], [-10.78, -10.26, 15.25], [-2.02, -1.86, 17.06], [-10.58, -7.25, 17.34], [-0.52, -0.13, 17.91], [-9.01, -8.92, 18.13], [-4.01, -4.59, 18.17], [-10.42, -10.65, 19.13], [-2.61, -2.86, 19.18], [-2.62, -6.2, 19.4], [-4.18, -1.18, 19.96], [-4.12, -7.92, 20.24], [-8.69, -4.2, 22.05], [-8.63, -10.94, 22.34], [-10.19, -5.93, 22.9], [-10.2, -9.26, 23.12], [-2.39, -1.47, 23.16], [-8.8, -7.53, 24.12], [-3.8, -3.2, 24.17], [-12.29, -11.99, 24.39], [-2.23, -4.88, 24.95], [-10.78, -10.26, 25.24], [-1.84, -2.36, 27.53], [-10.41, -7.07, 27.61], [-0.36, -0.43, 27.79], [-8.9, -8.97, 27.8], [-3.8, -4.74, 29.61], [-10.22, -10.78, 28.81], [-2.3, -2.77, 29.87], [-10.87, -6.68, 29.95], [-3.84, -0.92, 30.05], [-3.75, -8.56, 30.09], [-8.51, -0.4, 50.52], [-2.79, -2.71, 50.47], [-6.96, -11.09, 50.32], [-4.18, -0.82, 50.37], [-8.81, -0.7, 48.56], [-4.62, -0.77, 48.53], [-2.14, -0.32, 48.55], [-6.41, -0.94, 48.51], [-3.94, -2.63, 48.43], [-8.61, -10.86, 48.62], [-4.18, -0.63, 46.59], [-6.83, -10.91, 46.54], [-2.61, -2.8, 46.41], [-8.5, -0.64, 46.45], [-4.56, -0.7, 44.54], [-8.87, -0.74, 44.54], [-6.5, -0.58, 44.55], [-2.07, -0.68, 44.55], [-8.44, -10.72, 44.55], [-4.19, -2.75, 44.54], [-8.51, -0.65, 42.62], [-2.61, -2.82, 42.62], [-6.84, -10.9, 42.48], [-4.2, -0.64, 42.5], [-0.26, -0.7, 40.58], [-4.56, -0.74, 40.58], [-2.2, -0.58, 40.58], [-6.37, -0.68, 40.58], [-4.21, -2.64, 40.58], [-8.42, -10.83, 40.58], [-4.2, -0.65, 38.66], [-6.84, -10.9, 38.66], [-2.61, -2.81, 38.52], [-8.51, -0.64, 38.53], [-4.58, -0.66, 36.64], [-8.88, -0.78, 36.62], [-6.51, -0.55, 36.61], [-2.07, -0.75, 36.65], [-8.42, -10.72, 36.62], [-4.2, -2.75, 36.61], [-8.59, -0.68, 34.67], [-2.59, -2.71, 34.72], [-6.87, -10.65, 34.57], [-4.18, -0.67, 34.62], [-0.38, -0.67, 32.7], [-4.51, -0.63, 32.82], [-2.28, -0.69, 32.66], [-6.32, -0.73, 32.79], [-4.27, -2.63, 32.72], [-8.54, -10.83, 32.71], [-4.17, -4.44, 50.52], [-7.06, -6.75, 50.47], [-7.03, -3.01, 50.32], [-8.45, -4.86, 50.37], [-4.47, -4.74, 48.56], [-8.89, -4.81, 48.53], [-6.41, -4.36, 48.55], [-2.06, -4.98, 48.51], [-8.21, -6.68, 48.43], [-8.68, -2.78, 48.62], [-8.45, -4.67, 46.59], [-6.9, -2.83, 46.54], [-6.88, -6.84, 46.41], [-4.16, -4.68, 46.45], [-8.83, -4.74, 44.54], [-4.53, -4.79, 44.54], [-2.16, -4.62, 44.55], [-6.34, -4.72, 44.55], [-8.51, -2.64, 44.55], [-8.46, -6.79, 44.54], [-4.16, -4.69, 42.62], [-6.88, -6.86, 42.62], [-6.91, -2.81, 42.48], [-8.47, -4.68, 42.5], [-4.53, -4.74, 40.58], [-8.83, -4.79, 40.58], [-6.47, -4.62, 40.58], [-2.03, -4.72, 40.58], [-8.48, -6.68, 40.58], [-8.5, -2.75, 40.58], [-8.47, -4.69, 38.66], [-6.92, -2.82, 38.66], [-6.88, -6.86, 38.52], [-4.16, -4.68, 38.53], [-8.79, -4.73, 36.59], [-4.54, -4.76, 36.61], [-2.11, -4.61, 36.62], [-6.32, -4.75, 36.63], [-8.52, -2.64, 36.68], [-8.53, -6.8, 36.69], [-4.12, -4.71, 34.66], [-6.69, -6.69, 34.17], [-6.73, -2.76, 34.15], [-8.58, -4.72, 34.51], [-4.35, -4.7, 32.64], [-8.89, -4.72, 32.72], [-6.34, -4.71, 32.7], [-2.06, -4.73, 32.6], [-8.5, -6.66, 32.61], [-8.53, -2.79, 32.6], [-8.44, -8.48, 50.52], [-11.33, -10.79, 50.47], [-2.69, -7.05, 50.32], [-4.11, -8.9, 50.37], [-8.74, -8.78, 48.56], [-4.55, -8.85, 48.53], [-10.68, -8.4, 48.55], [-6.33, -9.02, 48.51], [-3.87, -10.72, 48.43], [-4.34, -6.82, 48.62], [-4.11, -8.71, 46.59], [-2.56, -6.87, 46.54], [-11.15, -10.88, 46.41], [-8.43, -8.72, 46.45], [-4.49, -8.78, 44.54], [-8.8, -8.83, 44.54], [-6.43, -8.66, 44.55], [-10.61, -8.76, 44.55], [-4.17, -6.68, 44.55], [-4.12, -10.83, 44.54], [-8.43, -8.73, 42.62], [-11.15, -10.9, 42.62], [-2.57, -6.86, 42.48], [-4.13, -8.72, 42.5], [-8.8, -8.78, 40.58], [-4.49, -8.83, 40.58], [-10.74, -8.66, 40.58], [-6.3, -8.76, 40.58], [-4.14, -10.72, 40.58], [-4.15, -6.79, 40.58], [-4.13, -8.73, 38.66], [-2.57, -6.86, 38.66], [-11.15, -10.9, 38.52], [-8.43, -8.72, 38.53], [-4.52, -8.78, 36.65], [-8.81, -8.73, 36.61], [-6.44, -8.73, 36.63], [-10.6, -8.78, 36.65], [-4.14, -6.68, 36.61], [-4.14, -10.84, 36.63], [-8.52, -8.76, 34.66], [-11.16, -10.92, 34.68], [-2.58, -6.76, 34.59], [-4.11, -8.77, 34.62], [-8.92, -8.77, 32.71], [-4.45, -8.83, 32.82], [-10.83, -8.7, 32.67], [-6.26, -8.72, 32.81], [-4.25, -10.73, 32.69], [-4.23, -6.79, 32.77]], "relaxed_positions_A": [[-6.19, -1.75, 7.08], [-6.12, -7.16, 7.24], [-4.65, -0.07, 7.93], [-4.56, -8.83, 8.08], [-8.17, -4.48, 8.13], [-5.97, -10.55, 9.07], [-6.76, -2.78, 9.17], [-6.76, -6.1, 9.29], [-8.33, -1.12, 9.99], [-8.29, -7.8, 10.17], [-4.38, -4.2, 12.07], [-4.33, -10.94, 12.35], [-5.89, -5.93, 12.92], [-5.9, -9.26, 13.13], [-6.7, -1.47, 13.18], [-4.49, -7.53, 14.14], [-8.1, -3.2, 14.19], [-7.99, -11.99, 14.41], [-6.53, -4.88, 14.97], [-6.48, -10.26, 15.25], [-6.33, -1.86, 17.06], [-6.28, -7.25, 17.34], [-4.82, -0.13, 17.91], [-4.71, -8.92, 18.13], [-8.32, -4.59, 18.17], [-6.11, -10.65, 19.13], [-6.91, -2.86, 19.18], [-6.92, -6.2, 19.4], [-8.48, -1.18, 19.96], [-8.43, -7.92, 20.24], [-4.38, -4.2, 22.05], [-4.33, -10.94, 22.34], [-5.89, -5.93, 22.9], [-5.9, -9.26, 23.12], [-6.7, -1.47, 23.16], [-4.49, -7.53, 24.12], [-8.1, -3.2, 24.17], [-7.99, -11.99, 24.39], [-6.53, -4.88, 24.95], [-6.48, -10.26, 25.24], [-6.03, -2.36, 27.47], [-5.98, -7.09, 27.58], [-4.58, -0.44, 27.82], [-4.49, -8.96, 27.86], [-8.07, -4.75, 29.22], [-5.86, -10.8, 28.83], [-6.57, -2.88, 29.79], [-6.55, -6.58, 29.88], [-8.0, -0.93, 29.99], [-7.92, -8.56, 30.02], [-1.88, -1.75, 7.08], [-10.43, -7.16, 7.24], [-0.34, -0.07, 7.93], [-8.87, -8.83, 8.08], [-3.87, -4.48, 8.13], [-10.28, -10.55, 9.07], [-2.45, -2.78, 9.17], [-2.45, -6.1, 9.29], [-4.03, -1.12, 9.99], [-3.98, -7.8, 10.17], [-8.69, -4.2, 12.07], [-8.63, -10.94, 12.35], [-10.19, -5.93, 12.92], [-10.2, -9.26, 13.13], [-2.39, -1.47, 13.18], [-8.8, -7.53, 14.14], [-3.8, -3.2, 14.19], [-12.29, -11.99, 14.41], [-2.23, -4.88, 14.97], [-10.78, -10.26, 15.25], [-2.02, -1.86, 17.06], [-10.58, -7.25, 17.34], [-0.52, -0.13, 17.91], [-9.01, -8.92, 18.13], [-4.01, -4.59, 18.17], [-10.42, -10.65, 19.13], [-2.61, -2.86, 19.18], [-2.62, -6.2, 19.4], [-4.18, -1.18, 19.96], [-4.12, -7.92, 20.24], [-8.69, -4.2, 22.05], [-8.63, -10.94, 22.34], [-10.19, -5.93, 22.9], [-10.2, -9.26, 23.12], [-2.39, -1.47, 23.16], [-8.8, -7.53, 24.12], [-3.8, -3.2, 24.17], [-12.29, -11.99, 24.39], [-2.23, -4.88, 24.95], [-10.78, -10.26, 25.24], [-1.76, -2.37, 27.54], [-10.35, -7.08, 27.63], [-0.31, -0.44, 27.81], [-8.84, -8.95, 27.82], [-3.75, -4.74, 29.55], [-10.16, -10.79, 28.82], [-2.25, -2.78, 29.9], [-10.83, -6.68, 29.98], [-3.79, -0.91, 30.04], [-3.68, -8.58, 30.11], [-8.54, -0.4, 50.5], [-2.83, -2.7, 50.46], [-6.99, -11.09, 50.31], [-4.22, -0.81, 50.36], [-8.85, -0.69, 48.55], [-4.66, -0.76, 48.52], [-2.18, -0.31, 48.54], [-6.44, -0.94, 48.5], [-3.98, -2.63, 48.42], [-8.64, -10.86, 48.61], [-4.22, -0.63, 46.58], [-6.86, -10.91, 46.53], [-2.64, -2.8, 46.4], [-8.53, -0.64, 46.44], [-4.6, -0.7, 44.53], [-8.9, -0.74, 44.53], [-6.54, -0.57, 44.54], [-2.1, -0.67, 44.54], [-8.48, -10.72, 44.54], [-4.23, -2.74, 44.53], [-8.54, -0.64, 42.61], [-2.64, -2.82, 42.61], [-6.87, -10.89, 42.47], [-4.24, -0.64, 42.49], [-0.29, -0.7, 40.56], [-4.6, -0.74, 40.57], [-2.23, -0.57, 40.57], [-6.41, -0.67, 40.57], [-4.24, -2.63, 40.57], [-8.46, -10.83, 40.56], [-4.23, -0.64, 38.65], [-6.88, -10.9, 38.64], [-2.64, -2.81, 38.51], [-8.54, -0.64, 38.52], [-4.63, -0.67, 36.64], [-8.9, -0.77, 36.62], [-6.56, -0.56, 36.58], [-2.09, -0.76, 36.63], [-8.46, -10.72, 36.58], [-4.23, -2.75, 36.59], [-8.63, -0.68, 34.64], [-2.6, -2.73, 34.76], [-6.9, -10.65, 34.59], [-4.2, -0.69, 34.61], [-0.41, -0.66, 32.7], [-4.53, -0.65, 32.82], [-2.3, -0.7, 32.6], [-6.35, -0.74, 32.78], [-4.3, -2.62, 32.66], [-8.56, -10.82, 32.69], [-4.2, -4.44, 50.5], [-7.1, -6.74, 50.46], [-7.06, -3.01, 50.31], [-8.49, -4.86, 50.36], [-4.5, -4.74, 48.55], [-8.93, -4.8, 48.52], [-6.45, -4.35, 48.54], [-2.1, -4.98, 48.5], [-8.25, -6.67, 48.42], [-8.72, -2.78, 48.61], [-8.49, -4.67, 46.58], [-6.94, -2.83, 46.53], [-6.91, -6.84, 46.4], [-4.19, -4.68, 46.44], [-8.87, -4.74, 44.53], [-4.56, -4.78, 44.53], [-2.19, -4.61, 44.54], [-6.37, -4.71, 44.54], [-8.55, -2.63, 44.54], [-8.5, -6.78, 44.53], [-4.2, -4.68, 42.61], [-6.91, -6.86, 42.61], [-6.95, -2.81, 42.47], [-8.51, -4.68, 42.49], [-4.56, -4.74, 40.56], [-8.87, -4.78, 40.57], [-6.5, -4.61, 40.57], [-2.06, -4.71, 40.57], [-8.51, -6.67, 40.57], [-8.53, -2.74, 40.56], [-8.5, -4.68, 38.65], [-6.95, -2.82, 38.64], [-6.91, -6.85, 38.51], [-4.2, -4.68, 38.52], [-8.81, -4.73, 36.59], [-4.58, -4.76, 36.61], [-2.15, -4.61, 36.57], [-6.36, -4.75, 36.63], [-8.55, -2.64, 36.66], [-8.55, -6.79, 36.67], [-4.17, -4.7, 34.64], [-6.73, -6.69, 34.16], [-6.77, -2.74, 34.13], [-8.61, -4.71, 34.5], [-4.38, -4.69, 32.64], [-8.91, -4.72, 32.72], [-6.38, -4.71, 32.65], [-2.07, -4.73, 32.57], [-8.5, -6.64, 32.54], [-8.54, -2.79, 32.54], [-8.47, -8.48, 50.5], [-11.37, -10.78, 50.46], [-2.72, -7.05, 50.31], [-4.15, -8.9, 50.36], [-8.77, -8.78, 48.55], [-4.58, -8.84, 48.52], [-10.72, -8.39, 48.54], [-6.37, -9.02, 48.5], [-3.9, -10.71, 48.42], [-4.37, -6.82, 48.61], [-4.15, -8.71, 46.58], [-2.59, -6.87, 46.53], [-11.18, -10.88, 46.4], [-8.46, -8.72, 46.44], [-4.53, -8.78, 44.53], [-8.83, -8.82, 44.53], [-6.46, -8.65, 44.54], [-10.64, -8.75, 44.54], [-4.21, -6.67, 44.54], [-4.15, -10.83, 44.53], [-8.47, -8.72, 42.61], [-11.18, -10.9, 42.61], [-2.6, -6.85, 42.47], [-4.16, -8.72, 42.49], [-8.83, -8.78, 40.56], [-4.52, -8.82, 40.57], [-10.77, -8.65, 40.57], [-6.33, -8.75, 40.57], [-4.17, -10.72, 40.57], [-4.19, -6.78, 40.56], [-4.16, -8.72, 38.65], [-2.61, -6.86, 38.64], [-11.18, -10.89, 38.51], [-8.47, -8.72, 38.52], [-4.56, -8.79, 36.64], [-8.84, -8.73, 36.61], [-6.48, -8.74, 36.6], [-10.63, -8.76, 36.63], [-4.18, -6.67, 36.58], [-4.17, -10.84, 36.59], [-8.54, -8.73, 34.65], [-11.19, -10.92, 34.64], [-2.61, -6.76, 34.62], [-4.14, -8.76, 34.61], [-8.94, -8.77, 32.71], [-4.48, -8.81, 32.82], [-10.85, -8.7, 32.64], [-6.29, -8.71, 32.79], [-4.27, -10.72, 32.67], [-4.26, -6.79, 32.72]], "largest_force_eV_per_A": 0.046}, "notes_on_the_results": {"warnings": ["The slab of Pb₂ZrTiO₆ carries a field, by which its levels are put 0.16 eV lower at the interface than in its middle. The values are less sure for that.", "The joined cell has rearranged, moving an atom of Se in As₂Se₃ by 1.4 Å, and another search could end elsewhere.", "The comparison with measurements had no search of the whole zone, and took every spin–orbit shift from r²SCAN, so it doesn't test how the edges of Pb₂ZrTiO₆ are found here."]}, "run_times": ["structure search with the learned potential PET-MAD and D3 (250 atoms): 1,035 s on 16 vCPUs (AMD EPYC).", "r²SCAN+rVV10 potentials and edges of a bulk crystal in our DFT code, 2 runs (10 to 20 atoms): 7 s each on 16 vCPUs (AMD EPYC).", "HSE06 band edges of a bulk crystal in our DFT code, 2 runs (10 to 20 atoms): 35 to 39 s each on 16 vCPUs (AMD EPYC, Intel Xeon).", "r²SCAN+rVV10 relaxation of a slab in our DFT code, 5 runs (100 to 250 atoms): 110 to 2,825 s each on 16 vCPUs (AMD EPYC, Intel Xeon).", "r²SCAN+rVV10 single point of a slab in our DFT code, 2 runs (250 atoms): 381 to 534 s each on 60 vCPUs (AMD EPYC, Intel Xeon).", "r²SCAN+rVV10 single point of a slab in our DFT code, 3 runs (100 to 150 atoms): 91 to 217 s each on 16 vCPUs (AMD EPYC, Intel Xeon).", "HSE06 band edges of As₂Se₃, at listed points and over the zone, in our DFT code (20 atoms): 42 s on 16 vCPUs (Intel Xeon).", "HSE06 band edges of Pb₂ZrTiO₆, at listed points and over the zone, in our DFT code (10 atoms): 21 s on 16 vCPUs (AMD EPYC).", "HSE06 band edges of Pb₂ZrTiO₆ over the zone, without and with spin–orbit coupling, each started from r²SCAN, in our DFT code (10 atoms): 351 s on 16 vCPUs (Intel Xeon)."]}